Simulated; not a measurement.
{"property": "segregation of a dopant, solute or vacancy to a planar fault", "host": "AlAs", "host_structure": "zinc-blende", "fault": "intrinsic stacking fault on (1 1 1)", "guest": "interstitial He, neutral", "series": ["Interstitials at the intrinsic stacking fault on (1 1 1) in zinc-blende AlAs"], "definition": "A segregation energy is that of the cell with the guest at a site, less that with it at the reference, 11.9 Å from the fault's middle. A negative one means that the fault binds the guest. The record is for this charge alone, which needn't be the stable one.", "method": "r²SCAN, with plane waves and PAW, in a fixed periodic cell of 192 sites, in which the faults lie 26 Å apart and the guest 13.9 Å from its images. The learned potential PET-MAD, which knows no charge, relaxed 28 starts, in the empty spheres and bonds near the fault and far from it. r²SCAN relaxed every atom from 8 starts, among them the potential's lowest forms, shaken and without symmetry. The plane waves faded out smoothly about a cutoff of 390 eV, with Gaussian smearing of 0.01 eV, and energies are taken to zero width. The k-mesh was 2×2×1, shifted off Γ. The DFT code's search for lower electronic states ran on each final structure, and included magnetic ones. HSE06 and PBEsol repeated the main sites as single points on r²SCAN's structures, at 300 and 300 eV. The structures were scaled by 0.999 for PBEsol, which brings the pure host to that functional's own volume. There is no spin–orbit coupling, and no vibration or temperature. Neighbours are listed out to 3.00 Å, or to 1.22 times the nearest one's distance if that is more.", "known_errors": "No segregation energy has been checked against a measurement. Wider or longer cells moved ten guests' energies by 0.003 eV (3%) on average, and at most by 0.019. A search with about three times the starts, and harder shakes, changed one of 32 cases drawn at random by over 0.01 eV: an interstitial H, by 0.08. None of those guests had a lone pair.", "segregation_energy_on_the_lowest_site_found_in_the_fault's_own_layers_eV": {"r2SCAN": -0.185, "HSE06": -0.174, "PBEsol": -0.163}, "agreement": "The methods agree on the sign. They span 0.022, or 13% of their mean size.", "sites": [{"height_ang": 1.49, "segregation_energy_eV": {"r2SCAN": -0.182}, "r2SCAN": {"neighbours_ang": "3 Al at 2.596, 3 As at 2.734, 3 As at 2.995", "bader_charge_e": -0.07, "gap_on_a_mesh_that_misses_the_band_edges_eV": 2.11}}, {"height_ang": -1.81, "segregation_energy_eV": {"r2SCAN": -0.185, "HSE06": -0.174, "PBEsol": -0.163}, "r2SCAN": {"neighbours_ang": "3 Al at 2.592, 3 As at 2.738, 3 As at 2.992", "bader_charge_e": -0.07, "gap_on_a_mesh_that_misses_the_band_edges_eV": 2.1}}, {"height_ang": 4.52, "segregation_energy_eV": {"r2SCAN": 0.005}, "r2SCAN": {"neighbours_ang": "1 Al at 2.499, 3 Al at 2.506, 4 As at 2.847, 2 As at 2.851", "bader_charge_e": -0.08, "gap_on_a_mesh_that_misses_the_band_edges_eV": 2.1}}, {"height_ang": -11.08, "segregation_energy_eV": {"r2SCAN": 0.245}, "r2SCAN": {"neighbours_ang": "4 As at 2.513, 6 Al at 2.851", "bader_charge_e": -0.08, "gap_on_a_mesh_that_misses_the_band_edges_eV": 2.1}}, {"height_ang": -11.9, "role": "the reference", "stands_at_eV": 0.0, "r2SCAN": {"neighbours_ang": "4 Al at 2.504, 6 As at 2.849", "bader_charge_e": -0.08, "gap_on_a_mesh_that_misses_the_band_edges_eV": 2.1}}], "relaxation_volume_at_the_reference_from_the_cell's_pressure_r2SCAN_ang3": 4.0, "clean_fault_r2SCAN": {"energy_mJ_per_m2": 27.0, "expansion_along_the_normal_ang": 0.024, "volume_for_each_site_ang3": 22.91}, "perfect_crystal_r2SCAN": {"space_group": "F-43m (216)", "unstrained_cell_to_which_the_indices_refer": {"a_ang": 5.679, "b_ang": 5.679, "c_ang": 5.679, "alpha": 90.0, "beta": 90.0, "gamma": 90.0}, "bulk_modulus_at_fixed_shape_and_sites_GPa": 76, "unstrained_gap_eV": 1.81}, "structures_r2SCAN": {"about": "The atoms are those nearest the guest, in Å from it, with z along the fault's normal.", "cell_ang": [[12.047, -6.955, 0.0], [0.0, 13.91, 0.0], [0.0, 0.0, 26.253]], "at_a_height_of_-1.81_ang": ["He 0.000 0.000 0.000", "Al -2.041 1.179 -1.079", "Al 2.042 1.179 -1.078", "Al 0.000 -2.358 -1.079", "As -2.036 1.175 1.403", "As 0.000 -2.351 1.403", "As 2.036 1.175 1.403", "As -2.008 -1.159 -1.891", "As 0.000 2.318 -1.892", "As 2.008 -1.159 -1.892", "Al 0.000 2.319 2.217", "Al 2.008 -1.160 2.217", "Al -2.009 -1.160 2.217"], "at_the_reference": ["He 0.000 0.000 0.000", "Al 0.000 0.000 2.503", "Al -2.044 1.180 -0.836", "Al 0.000 -2.360 -0.836", "Al 2.044 1.180 -0.836", "As -2.014 -1.163 -1.646", "As -2.015 1.163 1.644", "As 0.000 2.325 -1.646", "As 0.000 -2.326 1.644", "As 2.014 -1.163 -1.646", "As 2.014 1.163 1.645"]}, "run_times": ["r²SCAN relaxation of the perfect crystal, in the DFT code (2 atoms): 7 s on 8 vCPUs (AMD EPYC).", "r²SCAN relaxation of a fault, with single points of it and of the perfect crystal, in the DFT code (16 atoms): 43 s on 16 vCPUs (AMD EPYC).", "a search of a guest's sites and forms on the learned potential PET-MAD (192 atoms): 188 s on 16 vCPUs (AMD EPYC).", "r²SCAN runs of the wide cell without a guest, in the DFT code, 2 runs (192 atoms): 28 to 117 s each on 16 vCPUs (AMD EPYC, Intel Xeon).", "r²SCAN relaxation and single point of a guest at one site, in the DFT code, 8 runs (193 atoms): 329 to 855 s each on 16 vCPUs (AMD EPYC, Intel Xeon).", "HSE06 single points on r²SCAN's structures, in the DFT code (193 atoms): 37 s on one H100.", "PBEsol search for the perfect crystal's volume, in the DFT code (2 atoms): 4 s on 8 vCPUs (AMD EPYC).", "PBEsol single points on r²SCAN's structures, in the DFT code, 2 runs (193 atoms): 165 to 247 s each on 16 vCPUs (AMD EPYC 9755, Intel Xeon 6975P-C)."]}